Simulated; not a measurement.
{"formula": "FrHTe", "space_group": "Amm2", "property": "effective masses", "method": {"name": "r²SCAN+rVV10 without spin–orbit coupling or phonons, as the bare bands' conductivity masses, averaged over each edge's carriers at 300 K", "program": "The DFT code and BoltzTraP2 26.3.1", "known_error": "In our tests against HSE06 with spin–orbit coupling, r²SCAN's mean masses were 8% off for the electrons of 12 semiconductors and 13% off for the holes of nine, which were mostly too light."}, "notes": ["A carrier's mass is the harmonic mean over directions.", "The distance to the next band is the least at one k-point, among the states within 0.1 eV of the edge.", "Spin–orbit coupling on its heavy atoms can change the masses markedly.", "Coordinates of k are in the reciprocal axes of the conventional cell.", "The remaining notes are on the crystal's structure and ground state.", "Nearly all the compounds of Fr from which the hull is built are copies of like elements' compounds, so a missing competing phase is likelier than usual.", "Without spin–orbit coupling, a narrow gap in r²SCAN+rVV10 of a compound of Sb, Te, Hg or Tl can be too wide as well as too narrow."], "structure": {"cell": {"a": 6.507, "b": 6.161, "c": 10.9}, "sites": [["Fr", "2a", 0, 0, 0], ["Fr", "2b", 0.5, 0, 0.3381], ["H", "4d", 0, 0.0611, 0.3028], ["Te", "4c", 0.2839, 0, 0.669]], "relaxed_in": "r²SCAN+rVV10", "starting_structure": "a guess, made by putting other elements into another crystal's structure, with its cell estimated from like compounds, by learned potentials and a fit to DFT's volumes"}, "values": {"electron_mass_mₑ": 0.28, "electron_masses_by_direction_mₑ": {"along a": 0.094, "along c": 16, "along b": 17}, "electron_density_of_states_mass_mₑ": 2.7, "effective_density_of_conduction_states_at_300_K_per_cm3": 1.1e+20, "conduction_bottom_at": "near k = (0.5, 0.29, 0.01)", "distance_to_the_next_conduction_band_eV": 2.15, "hole_mass_mₑ": 1.2, "hole_masses_by_direction_mₑ": {"along a": 0.56, "along c": 2.6, "along b": 3.2}, "hole_density_of_states_mass_mₑ": 2.0, "effective_density_of_valence_states_at_300_K_per_cm3": 7e+19, "valence_top_at": "zone-boundary point k = (0, 0, 1)", "distance_to_the_next_valence_band_eV": 0.18}, "ground_state": {"method": "r²SCAN+rVV10", "program": "dft", "energy_above_hull_meV_per_atom": 13, "magnetic_order": "none"}, "run_times": {"this_property": ["r²SCAN+rVV10 single point with band energies, 2 runs (6 atoms, 5×5×5 k-mesh): 35 s (bands at 1 k-point) and 38 s (bands at 52 k-points) on 4 vCPUs (Intel Xeon).", "r²SCAN+rVV10 single point with band energies, 5 runs (6 atoms, 5×5×5 k-mesh): from 29 s (bands at 246 k-points) to 40 s (bands at 288 k-points) on 16 vCPUs (Intel Xeon), summing to 2.9 min.", "BoltzTraP2, band interpolation and Boltzmann transport (6 atoms, 3 bands, 801 irreducible k-points): 18 s on 4 vCPUs (AMD EPYC).", "Together these used 52 vCPU-minutes."]}}